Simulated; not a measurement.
{"property": "cleavage with guests", "host": "Si", "host_structure": "diamond-cubic", "plane": "(1 1 1)", "guest": "P on Si sites", "coverage": "1.95 per nm², which is 1 in 4 of the plane's own cells", "series": ["The cleavage of diamond-cubic Si on (1 1 1), with guests on Si sites, 1 in 4 cells", "The cleavage of diamond-cubic Si on (1 1 1), with P on Si sites"], "definition": "The guests lie in an ordered sheet at the cut. The work of separation is the energy to part the crystal at a cut, per unit area, and so is the sum of the two new faces' energies. The rigid one moves the two sides apart with no atom relaxed, and the traction is its slope with the opening. The relaxed work's change for each guest is the guest's energy on the new face less that in the crystal, which is the segregation energy in Rice and Wang's theory of embrittlement. A negative one weakens the crystal. The number of guests is fixed, as in a fast fracture, and every cell is neutral. The relaxed work takes them from their lowest form in the crystal to their lowest on a face, and the rigid one parts the crystal as it has relaxed around them. The rigid values are those of one cut. The cut one layer further along, or one that leaves the guests on the other half, can be weaker. Other defects of the same atoms in the crystal, such as an interstitial guest beside a vacancy, weren't searched, and may be lower. The z axis is the plane's normal, so a slab's upper face is (1 1 1).", "method": "r²SCAN in VASP 6.6.1 (a patched build), on 48 sites that are 18.8 Å thick, in a cell of 7.69 × 7.69 Å at 60°, with about 12.5 Å of vacuum once they're apart. The learned potential PET-MAD ranked the plane's cuts, of which r²SCAN's lowest was taken, and searched the clean faces for a reconstruction in this cell. It then relaxed the guest from the faces' outermost Si sites, and from each sort of Si site in the crystal, in 99 relaxations. r²SCAN relaxed the lowest forms, and every value and structure here is DFT's. In the crystal the plane's lattice and the cell's lean were held, and its height relaxed on the coarser mesh, so the traction at no opening isn't quite zero. Moments were tried with the guest in the crystal and on a face. Proposed forms in which a layer peels off, or a whole dense plane of a clean face slides onto other sites, were left out, since in a metastable crystal they begin another phase. The slab's middle, with 16 of its atoms, was held as in the crystal. The rest was relaxed on 9 k-points, and the energy is on 25 k-points, with Gaussian smearing of 0.1 eV and, where its faces differ, a dipole correction. A relaxation had that only if the slab has a gap and its two vacuum levels differ by over 1 eV. The closed cell has the same points in the plane, and its cut was opened by lengthening its third vector, with fewer points along that as it opens. All values are from plane waves to 600 eV and the PAW datasets Si and P_h. Stresses were corrected for the basis's Pulay stress. Moments, parallel on each face, were tried on the atoms that lose bonds, in the rigid cut and in any low slab with a gap under 0.6 eV. A magnetic state is given if it's over 4 meV lower, so where moments are just setting in, a traction can be too high by a few per cent of the peak. PBEsol and r²SCAN+rVV10 repeated the key energies, and the traction at r²SCAN's peak, as single points on its structures, strained to their own lattices, but for r²SCAN+rVV10, which is on r²SCAN's. HSE06 repeated the relaxed work on the unstrained structures and 4 k-points, with r²SCAN's change to the finer mesh added. The other functionals had the starting moments of r²SCAN's magnetic states, and tried no others. Bader's charges are from critic2. Its grid moves them by up to 0.07 e among the perfect crystal's like atoms, whose mean is given. In Si's buckled faces they make the raised atoms positive, though those are usually held to take the electrons, so they aren't a measure of how the dangling bonds are filled. Neighbours are listed out to 2.87 Å, or to 1.22 times the nearest one's distance if that is more, and gaps are those on the k-mesh. There is no spin–orbit coupling, zero-point motion or temperature.", "known_errors": "Values of this sort haven't been checked against measurements. In a few tests, a finer k-mesh, a thicker slab or single points in a second code, our DFT code, moved a guest's change in the relaxed work by about 0.01 eV, or under 1% of its cell's work. A harder search of 9 random cases moved none by over 0.01 eV. Those forms are included, but a face, or a guest on a site, may have a lower one too. The changes in the rigid work and the traction depend far more on the guest's form, and on how it lies to the cut: with N in AlN, two equally low forms give the first as 0.0 and −1.0 eV. ", "doubts": ["Some of these results are doubtful; see the notes after them."], "agreement_on_that_change": "The methods agree on the sign. They span 0.78 eV, or 62% of their mean size.", "change_in_the_relaxed_work_percent": {"r2SCAN": -14.8, "PBEsol": -8.0, "r2SCAN+rVV10": -13.3, "HSE06": -15.4}, "change_in_the_rigid_work_eV_per_guest": {"r2SCAN": -1.55, "PBEsol": -1.36, "r2SCAN+rVV10": -1.51}, "change_in_the_peak_traction_percent": {"r2SCAN": -13.0, "PBEsol": -10.6, "r2SCAN+rVV10": -12.3}, "agreement_on_the_traction's_change": "The methods agree on the sign. They span 2.4 percentage points, or 20% of their mean size.", "relaxed_work_of_separation_J_per_m2": {"with_guests": {"r2SCAN": 2.58, "PBEsol": 2.61, "r2SCAN+rVV10": 2.86, "HSE06": 2.59}, "clean": {"r2SCAN": 3.03, "PBEsol": 2.84, "r2SCAN+rVV10": 3.3, "HSE06": 3.06}}, "peak_traction_GPa": {"with_guests": {"r2SCAN": 19.3, "PBEsol": 19.1, "r2SCAN+rVV10": 19.9}, "clean": {"r2SCAN": 22.2, "PBEsol": 21.4, "r2SCAN+rVV10": 22.7}}, "cut": {"bonds_broken_in_the_cell": "4 Si–Si of 2.36 Å", "outermost_atoms": "4 Si on both faces", "gap_between_its_atomic_planes_ang": 2.36}, "perfect_crystal_r2SCAN": {"space_group": "Fd-3m (227)", "conventional_cell_to_which_the_indices_refer": {"a_ang": 5.44}, "gap_eV": 0.8, "atoms": [{"element": "Si", "neighbours_ang": "4 Si at 2.356", "bader_charge_e": 0.0}]}, "guest_in_the_crystal_r2SCAN": {"distance_from_the_cut's_middle_ang": 1.19, "neighbours_ang": "1 Si at 2.330, 3 Si at 2.358", "bader_charge_e": -1.45, "expansion_along_the_normal_ang": -0.08, "gap_eV": 0.0, "starts_on_the_coarser_mesh": [{"start": "one of the search's", "ended": "as the one given"}, {"start": "a shake of the best", "energy_eV": 0.0}], "structure": {"cell_ang": [[7.693, 0.0, 0.0], [3.847, 6.663, 0.0], [0.0, 0.0, 18.763]], "atoms_ang": ["Si 1.923 1.110 1.146", "Si 3.847 2.221 1.926", "Si 3.837 2.215 4.284", "Si 5.770 3.331 5.048", "Si 5.770 3.331 7.416", "Si 7.694 4.442 8.206", "Si 7.695 4.443 10.563", "Si 9.617 5.552 11.361", "Si 9.617 5.552 13.734", "Si 11.554 6.671 14.473", "Si 11.529 6.657 16.822", "Si 3.843 4.444 1.179", "Si 5.770 5.552 1.926", "Si 5.770 5.564 4.284", "Si 7.694 6.662 5.074", "Si 7.692 6.663 7.426", "Si 9.617 7.772 8.206", "Si 9.617 7.771 10.563", "Si 11.540 8.883 11.337", "Si 11.537 8.885 13.688", "Si 13.463 9.978 14.473", "Si 13.463 10.006 16.822", "Si 15.402 11.096 17.606", "Si 5.770 1.107 1.179", "Si 7.693 2.221 1.926", "Si 7.703 2.215 4.284", "Si 9.617 3.332 5.074", "Si 9.617 3.330 7.426", "Si 11.539 4.442 8.206", "Si 11.538 4.443 10.563", "Si 13.463 5.553 11.337", "Si 13.463 5.549 13.688", "Si 15.372 6.671 14.473", "Si 15.397 6.657 16.822", "Si 17.310 7.791 17.606", "Si 7.697 4.444 1.179", "Si 9.617 5.552 1.952", "Si 9.617 5.552 4.299", "Si 11.539 6.662 5.074", "Si 11.541 6.663 7.426", "Si 13.463 7.773 8.207", "Si 13.463 7.773 10.559", "Si 15.386 8.883 11.337", "Si 15.389 8.885 13.688", "Si 17.310 9.994 14.464", "Si 17.310 9.994 16.809", "Si 19.218 11.096 17.606", "P 13.463 7.773 17.579"]}}, "guest_on_a_face_r2SCAN": {"face": "upper", "height_over_the_host's_outermost_atom_ang": 0.22, "neighbours_ang": "3 Si at 2.326", "bader_charge_e": -1.25, "moment_muB": 0.01, "ionisation_energy_of_the_highest_filled_level_which_may_be_a_surface_state_eV": {"upper_face": 5.0, "lower_face": 4.93}, "moment_muB_per_cell": 3.0, "starts_on_the_coarser_mesh": [{"start": "one of the search's", "energy_eV": 0.48, "face": "upper", "height_over_the_host's_outermost_atom_ang": 0.07, "neighbours_ang": "3 Si at 2.325"}, {"start": "one of the search's", "energy_eV": 0.61, "face": "upper", "height_over_the_host's_outermost_atom_ang": -0.1, "neighbours_ang": "2 Si at 2.266, 1 Si at 2.358"}, {"start": "a trial of moments", "ended": "as the one given"}, {"start": "a trial of moments on the proposal", "energy_eV": 0.02, "face": "upper", "height_over_the_host's_outermost_atom_ang": 0.21, "neighbours_ang": "3 Si at 2.325", "moment_muB": 0.01}, {"start": "a trial of moments on the proposal", "energy_eV": 0.69, "face": "upper", "height_over_the_host's_outermost_atom_ang": -0.08, "neighbours_ang": "2 Si at 2.271, 1 Si at 2.360", "moment_muB": 0.0}, {"start": "a shake of the best", "energy_eV": 0.0}], "structure": {"cell_ang": [[7.693, 0.0, 0.0], [3.847, 6.663, 0.0], [0.0, 0.0, 29.0]], "atoms_ang": ["Si 1.921 0.016 6.338", "Si 3.844 1.142 5.853", "Si 3.844 2.284 9.403", "Si 5.768 3.318 10.250", "Si 5.768 3.331 12.532", "Si 7.691 4.442 13.317", "Si 7.691 4.442 15.672", "Si 9.614 5.552 16.458", "Si 9.614 5.554 18.833", "Si 11.546 6.669 19.595", "Si 11.606 6.703 21.959", "Si 3.844 3.113 7.168", "Si 5.768 4.502 7.119", "Si 5.768 5.482 9.336", "Si 7.691 6.653 10.077", "Si 7.691 6.663 12.532", "Si 9.614 7.773 13.317", "Si 9.614 7.773 15.672", "Si 11.538 8.883 16.458", "Si 11.537 8.885 18.808", "Si 13.461 9.986 19.594", "Si 13.461 9.919 21.958", "Si 15.383 11.107 22.643", "Si 5.768 0.016 6.338", "Si 7.691 1.142 5.853", "Si 7.691 2.284 9.403", "Si 9.614 3.318 10.250", "Si 9.614 3.331 12.532", "Si 11.538 4.442 13.317", "Si 11.538 4.442 15.672", "Si 13.461 5.552 16.458", "Si 13.461 5.554 18.808", "Si 15.377 6.669 19.595", "Si 15.316 6.703 21.959", "Si 17.308 7.773 22.639", "Si 7.691 3.113 7.168", "Si 9.614 4.502 7.119", "Si 9.614 5.482 9.336", "Si 11.538 6.653 10.077", "Si 11.538 6.663 12.532", "Si 13.461 7.773 13.317", "Si 13.461 7.773 15.672", "Si 15.384 8.883 16.458", "Si 15.385 8.885 18.808", "Si 17.308 9.996 19.583", "Si 17.308 9.996 21.957", "Si 19.232 11.107 22.643", "P 13.461 7.776 22.863"]}}, "clean_slab_r2SCAN": {"ionisation_energy_of_the_highest_filled_level_which_may_be_a_surface_state_eV": 4.97, "largest_move_from_the_crystal's_sites_ang": 1.62, "gain_over_the_plane's_own_cell_by_reconstructing_J_per_m2": 0.12}, "rigid_opening_with_guests_r2SCAN": {"columns": ["opening_ang", "energy_J_per_m2", "traction_GPa", "gap_eV", "largest_moment_muB"], "rows": ["0 | 0.0 | -0.12 | 0.0 | –", "0.25 | 0.245 | 16.3 | 0.0 | –", "0.45 | 0.611 | 19.3 | 0.0 | –", "0.65 | 0.993 | 18.4 | 0.0 | 0.11", "0.9 | 1.422 | 16.3 | 0.0 | 0.19", "1.4 | 2.123 | 11.6 | 0.14 | 0.23", "2.2 | 2.583 | 2.28 | 0.38 | 0.26", "apart | 2.708 | – | 0.55 | 0.26"]}, "rigid_opening_clean_r2SCAN": {"columns": ["opening_ang", "energy_J_per_m2", "traction_GPa", "gap_eV", "largest_moment_muB"], "rows": ["0 | 0.0 | 0.01 | 0.81 | –", "0.25 | 0.252 | 17.1 | 0.78 | –", "0.45 | 0.648 | 21.6 | 0.74 | –", "0.6 | 0.979 | 22.2 | 0.7 | –", "0.65 | 1.09 | 22.2 | 0.68 | –", "0.9 | 1.627 | 20.5 | 0.51 | –", "1.4 | 2.517 | 13.9 | 0.2 | 0.09", "2.2 | 3.052 | 2.63 | 0.53 | 0.24", "apart | 3.193 | – | 0.68 | 0.26"]}, "notes_on_the_results": {"doubts": ["The clean slab's relaxation reaches its held middle, whose bonds changed by up to 4.2% and whose forces reach 0.6 eV/Å. So a thicker slab may give a lower work."]}, "run_times": ["r²SCAN relaxation of the crystal, in VASP (2 atoms): 70 s on 16 vCPUs (AMD EPYC).", "a search of cuts and their faces on the learned potential PET-MAD (12 atoms): 92 s on 16 vCPUs (AMD EPYC).", "r²SCAN relaxation of a slab, in VASP, 2 runs (12 atoms): 86 to 318 s each on 16 vCPUs (AMD EPYC).", "r²SCAN relaxation of a slab, from a shake, in VASP (12 atoms): 446 s on 16 vCPUs (AMD EPYC).", "a search of faces in a wider cell on the learned potential PET-MAD (48 atoms): 636 s on 16 vCPUs (AMD EPYC).", "r²SCAN relaxation of a slab, in VASP, 7 runs (48 atoms): 457 to 2,670 s each on 32 vCPUs (AMD EPYC, Intel Xeon).", "r²SCAN trial of moments, in VASP, 4 runs (48 atoms): 314 to 855 s each on 32 vCPUs (AMD EPYC).", "r²SCAN relaxation of a slab, from a shake, in VASP, 2 runs (48 atoms): 755 to 1,784 s each on 32 vCPUs (AMD EPYC).", "a search of a guest's sites on the learned potential PET-MAD (48 atoms): 317 s on 16 vCPUs (AMD EPYC).", "r²SCAN single point of the closed cell, in VASP, 5 runs (48 atoms): 81 to 291 s each on 32 vCPUs (AMD EPYC).", "r²SCAN single point of a slab, in VASP, 6 runs (48 atoms): 183 to 2,791 s each on 32 vCPUs (AMD EPYC, Intel Xeon).", "r²SCAN single point of a partly opened cut, in VASP, 13 runs (48 atoms): 245 to 1,190 s each on 32 vCPUs (AMD EPYC, Intel Xeon).", "PBEsol relaxation of the crystal, in VASP (2 atoms): 32 s on 16 vCPUs (AMD EPYC).", "PBEsol single point of the closed cell, in VASP, 2 runs (48 atoms): 108 to 170 s each on 32 vCPUs (AMD EPYC).", "PBEsol single point of a slab, in VASP, 4 runs (48 atoms): 252 to 434 s each on 32 vCPUs (AMD EPYC).", "PBEsol single point of a partly opened cut, in VASP, 2 runs (48 atoms): 182 to 192 s each on 32 vCPUs (AMD EPYC).", "r²SCAN+rVV10 single point of the closed cell, in VASP, 2 runs (48 atoms): 166 to 170 s each on 32 vCPUs (AMD EPYC).", "r²SCAN+rVV10 single point of a slab, in VASP, 4 runs (48 atoms): 531 to 2,228 s each on 32 vCPUs (AMD EPYC, Intel Xeon).", "r²SCAN+rVV10 single point of a partly opened cut, in VASP, 2 runs (48 atoms): 370 to 390 s each on 32 vCPUs (AMD EPYC, Intel Xeon).", "HSE06 single point of the closed cell, in VASP, 2 runs (48 atoms): 252 to 390 s each on 32 vCPUs (AMD EPYC, Intel Xeon).", "HSE06 single point of a slab, in VASP, 2 runs (48 atoms): 743 to 2,015 s each on 32 vCPUs (AMD EPYC).", "r²SCAN relaxation of the crystal with its guest, in VASP (48 atoms): 203 s on 32 vCPUs (AMD EPYC).", "r²SCAN relaxation of the crystal with its guest, from a shake, in VASP (48 atoms): 416 s on 32 vCPUs (AMD EPYC)."]}